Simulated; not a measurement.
{"material": "C2/m TaAs₂(100) on P31c Si₃N₄(10-10)", "family": "metals on semiconductors and insulators", "design": {"substrate": "Si3N4 P31c", "film": "TaAs2", "fit": 1}, "method": "One abrupt interface between two stoichiometric slabs in vacuum, at 0 K, with the film strained to the substrate. Indices are on the axes of each space group's standard setting. Each crystal was relaxed beforehand in r²SCAN+rVV10 in VASP. The learned potential PET-MAD ranked its faces and endings, and with D3 chose the arrangement, and but for magnetic metals and some other magnets set the film's thinning and inner displacements and each slab's far face, which DFT holds as they are. r²SCAN+rVV10 in our DFT code (PAW, 480 eV, dipole correction) relaxed up to 6 Å on each side of the interface, and the same atoms of each slab alone, for up to three pairs of endings. The values are those of the pair with the highest work of separation less the cost of its two cuts, which is the potential's less what the bare slabs gain in DFT. Band edges are those of the unstrained bulk crystals in HSE06, plus any spin–orbit shift from r²SCAN in VASP, lined up by the atoms' potentials in each slab's middle, and followed to the interface along any field there.", "check_against_measurements": {"summary": "The barriers were compared with published measurements on 249 pairs, whatever face was measured and with a pair's two barriers related by its measured gap, and were 0.45 eV off for electrons and 0.53 for holes (root mean square), with the largest misses on wide gaps. Their differences between two substrates under one metal beat predicting none, though for electrons only narrowly without the gaps of over 5 eV, but those between two metals on one substrate didn't: they were 0.44 eV off against 0.38, though 70% of those measured at 0.2 eV or more had the right sign. The works were compared with those of 62 pairs, mostly from liquid drops on ceramics or glass and then raised by 28% (the median by which the solid metals' calculated surface energies exceed their liquids' measured surface tensions), and were 0.76 J/m² too high on average, most of all on nitrides, SiC and diamond, and their differences were worse than predicting none (1.04 against 0.54 J/m²). The dipole is unchecked. Where two metals' barriers were calculated to differ by 0.65 eV or more, the measured difference was typically a third of that, so a ranking of metals is the calculation's, and may not hold in real contacts. The 25 electron barriers that were calculated at 0.6 eV or less, with 1.5 eV or more for holes, were 0.5 eV too low on average. About a fifth of the library was added after this comparison: most of its magnets, ordered alloys and semimetals, every crystal of over 24 atoms, and those with Pr, Nd or a noble gas. Eleven electron barriers with those metals, seven of them Cr's, were then 0.77 eV off, or 0.43 without Cr on BN, which was 2.2 eV too low. Three more were stopped unfinished.", "properties": {"electron barrier": {"bar": "missed, with an error in a change of substrate of 0.63 eV, against a bar of 0.40 and 1.31 for predicting no change", "least_change_taken_as_resolved": "0.65 eV"}, "hole barrier": {"bar": "missed, with an error in a change of substrate of 0.80 eV, against a bar of 0.40 and 1.71 for predicting no change", "least_change_taken_as_resolved": "0.8 eV"}}, "failed": {"a barrier's change between two metals on one substrate": "an error of 0.44 eV, against a bar of 0.40 and 0.38 for predicting no change", "work of separation": "an error in a change of 1.04 J/m², against a bar of 0.45 and 0.54 for predicting no change"}}, "known_limit": "Against measurements of liquid metals on crystals with a gap, this method's works of separation did worse than predicting no change. They are those of ideal, clean faces, and can be many times the measured ones, above all on diamond, SiC and nitrides.", "warnings": ["Only those faces of Si₃N₄ that have small cells were tried, so it may have one of lower energy.", "Nothing tests how far the two crystals would react in time, or whether this interface could be grown. Other faces, endings or oxygen contents can give very different values."], "caution": "Some of these results are doubtful; see the notes after them.", "substrate": {"formula": "Si3N4", "space_group": "P31c", "lattice_lengths_A": [7.744, 7.744, 5.614], "face": "(10-10)", "cells_in_the_ending": 1, "outer_planes_before_relaxing": "N₂, Si₂N at 0.5 Å, Si at 1.1 Å, Si at 1.7 Å (the cut goes through a plane of N₄, and leaves it partly filled, with N₂)", "on_the_relaxed_bare_face": "each element's outermost atom lies at a depth of 0.0 Å for N and 0.7 Å for Si", "hse06_gap_eV": 6.14, "r2scan_rvv10_gap_without_spin_orbit_coupling_eV": 5.31, "spin_orbit_coupling_included": false, "bare_ionisation_energy_eV": 8.44, "bare_electron_affinity_eV": 2.29}, "film": {"formula": "TaAs2", "space_group": "C2/m", "lattice_lengths_A": [9.348, 3.406, 7.78], "face": "(100)", "cells_in_the_ending": 1, "outer_planes_before_relaxing": "As, TaAs at 0.4 Å, TaAs at 2.1 Å, As at 2.5 Å", "on_the_relaxed_bare_face": "each element's outermost atom lies at a depth of 0.0 Å for As and 0.7 Å for Ta", "note": "The lattice lengths are the unstrained crystal's, and the bare levels the strained film's.", "bare_work_function_eV": 4.99}, "fit": "5 cells of TaAs₂(100) on 3 of Si₃N₄(10-10), with [001] along [1-210], in 130.4 Å² and 342 atoms; the film is strained by −0.5% and −1.1% in the plane and +0.6% along its normal", "values": {"electron_barrier_eV": 4.13, "hole_barrier_eV": 2.01, "work_of_separation_J_per_m2": 2.01, "shortest_distance_across_A": 1.83, "interface_dipole_eV": -1.44}, "standard_errors": {"work_of_separation_J_per_m2": 0.19, "electron_barrier_eV": 0.02, "hole_barrier_eV": 0.02, "interface_dipole_eV": 0.91, "shortest_distance_across_A": 0.09}, "definitions": {"electron_barrier_eV": "The substrate's conduction edge less the Fermi level.", "hole_barrier_eV": "The Fermi level less the substrate's valence edge.", "work_of_separation_J_per_m2": "The energy to part the interface into two relaxed slabs, with the film still strained.", "shortest_distance_across_A": "The shortest distance between an atom of the substrate and one of the film.", "interface_dipole_eV": "How far joining raises the film's levels against the substrate's, from where a common vacuum level puts them.", "standard_errors": "Rough allowances for tied endings, a field in a slab, charge in r²SCAN's bands or a semimetal's gap on the k-mesh. They aren't statistical, and leave out the method's own error."}, "search": ["the learned potential PET-MAD, with D3's dispersion, relaxed 32 placings of 2 pairs of endings, and has a work of separation of 2.00 J/m² for this one", "Si₃N₄ ends, before relaxing and in one cell of its face, in N₂, Si₂N at 0.5 Å, Si at 1.1 Å, Si at 1.7 Å (the cut goes through a plane of N₄, and leaves it partly filled, with N₂)", "TaAs₂ ends, before relaxing and in one cell of its face, in As, TaAs at 0.4 Å, TaAs at 2.1 Å, As at 2.5 Å"], "other_endings": ["in the same DFT with Si₃N₄ ending in Si, SiN at 0.7 Å, N₄ at 1.2 Å, Si at 1.7 Å (the cut goes through a plane of Si₂, and leaves it partly filled, with Si), which ranks 0.14 J/m² behind: electron barrier 4.10 eV, hole barrier 2.04 eV, dipole +0.37 eV and work of separation 1.63 J/m², with a bare ionisation energy of 6.66 eV for Si₃N₄ and Ta–N nearest across (its joined cell's furthest atom, of As, moved 1.96 Å; less sure, for states deep in a bare slab's gap and a rearranged joined cell)", "another pair of endings ties with the first, in this ranking or in the potential's alone, so its values could have come first"], "bonding": "shortest distance across 1.83 Å (As–N, the film's atom first); contacts within 1.17 times their covalent radii and 0.7 Å of both atoms' shortest: As–N 4.6 per nm² at 1.83–2.00 Å, Ta–N 3.8 per nm² at 2.00–2.45 Å, As–Si 4.6 per nm² at 2.31–2.55 Å, Ta–Si 1.5 per nm² at 2.73–3.01 Å", "structure": {"cell_A": [[0.0, 7.744, 0.0], [-16.841, 0.0, 0.0], [0.0, 0.0, 46.08]], "symbols": "N N N Si Si Si Si N N N N N Si Si Si Si N N N N N Si Si Si Si N N N N N N Si Si Si Si N N N N N Si Si Si Si N N N N N Si Si Si Si N N N N N N Si Si Si Si N N N N N Si Si Si Si N N N N N Si Si Si Si N N N N N N Si Si Si Si N N N N N Si Si Si Si N N N N N Si Si Si Si N N N N N N Si Si Si Si N N N N N Si Si Si Si N N N N N Si Si Si Si N N N N N N Si Si Si Si N N N N N Si Si Si Si N N N N N Si Si Si Si N N N N N N Si Si Si Si N N N N N Si Si Si Si N N N N N Si Si Si Si N N N N N N Si Si Si Si N N N N N Si Si Si Si N N N N N Si Si Si Si N N N N N N Si Si Si Si N N N N N Si Si Si Si N N N N N Si Si Si Si N N N As As Ta Ta As As As As Ta Ta As As As As Ta Ta As As As As Ta Ta As As As As Ta Ta As As As As Ta Ta As As As As Ta Ta As As As As Ta Ta As As As As Ta Ta As As As As Ta Ta As As As As Ta Ta As As As As Ta Ta As As As As Ta Ta As As As As Ta Ta As As As As Ta Ta As As", "substrate_atoms": 252, "positions_from_the_learned_potential_A": [[-8.44, 3.97, 7.58], [-10.38, 6.24, 7.0], [-9.71, 1.29, 7.18], [-4.94, 0.01, 7.69], [-9.39, 5.33, 7.88], [-9.47, 2.57, 8.19], [-7.07, 3.57, 8.85], [-11.09, 2.8, 9.09], [-8.21, 2.41, 9.39], [-5.78, 0.0, 9.23], [-9.68, 5.55, 9.56], [-6.95, 5.07, 9.75], [-5.63, 6.18, 10.01], [-5.65, 1.43, 10.28], [-8.43, 5.23, 10.67], [-8.44, 2.24, 11.04], [-9.78, 1.18, 11.25], [-6.88, 1.65, 11.54], [-8.73, 3.85, 11.64], [-11.05, 6.54, 11.7], [-8.23, 6.52, 11.79], [-9.64, 7.45, 12.15], [-6.78, 6.43, 12.74], [-6.78, 1.63, 13.28], [-8.42, 4.09, 13.31], [-6.89, 4.9, 13.56], [-8.2, 2.45, 13.84], [-9.58, 7.74, 13.86], [-6.78, 7.74, 13.86], [-11.01, 2.45, 13.88], [-9.7, 4.9, 14.17], [-5.61, 4.09, 14.41], [-9.59, 1.63, 14.44], [-9.59, 6.43, 14.98], [-6.78, 7.43, 15.56], [-11.01, 6.5, 15.97], [-8.2, 6.54, 15.99], [-5.93, 3.87, 16.1], [-9.7, 1.69, 16.17], [-6.89, 1.16, 16.48], [-5.61, 2.3, 16.75], [-5.61, 5.22, 17.13], [-8.42, 1.35, 17.3], [-8.42, 6.17, 17.68], [-9.7, 5.03, 17.95], [-6.89, 5.56, 18.26], [-8.74, 7.74, 18.33], [-11.01, 2.66, 18.43], [-8.2, 2.63, 18.45], [-9.59, 3.56, 18.87], [-6.78, 2.56, 19.45], [-6.78, 5.5, 19.99], [-8.42, 0.22, 20.02], [-6.89, 1.03, 20.26], [-8.2, 6.32, 20.55], [-9.58, 3.87, 20.57], [-6.78, 3.87, 20.57], [-11.01, 6.32, 20.59], [-9.7, 1.03, 20.87], [-5.61, 0.22, 21.12], [-9.59, 5.5, 21.15], [-9.57, 2.56, 21.67], [-6.77, 3.58, 22.27], [-11.0, 2.63, 22.64], [-8.19, 2.66, 22.66], [-5.93, 0.02, 22.83], [-9.73, 5.59, 22.84], [-6.91, 5.06, 23.19], [-5.61, 6.2, 23.5], [-5.59, 1.38, 23.86], [-8.47, 5.32, 23.95], [-8.45, 2.34, 24.34], [-9.69, 1.17, 24.59], [-6.88, 1.83, 24.95], [-8.88, 3.93, 24.9], [-11.03, 6.59, 25.07], [-8.3, 6.6, 25.11], [-9.69, 7.52, 25.68], [-6.92, 6.43, 26.12], [-6.96, 1.68, 26.66], [-8.72, 4.09, 26.58], [-7.31, 4.98, 27.0], [-8.48, 2.45, 27.01], [-6.91, 0.03, 27.19], [-2.83, 3.97, 7.58], [-4.77, 6.24, 7.0], [-4.1, 1.29, 7.18], [-16.16, 0.01, 7.69], [-3.77, 5.33, 7.88], [-3.86, 2.57, 8.19], [-1.45, 3.57, 8.85], [-5.48, 2.8, 9.09], [-2.6, 2.41, 9.39], [-0.17, 0.0, 9.23], [-4.07, 5.55, 9.56], [-1.34, 5.07, 9.75], [-0.02, 6.18, 10.01], [-0.03, 1.43, 10.28], [-2.82, 5.23, 10.67], [-2.83, 2.24, 11.04], [-4.17, 1.18, 11.25], [-1.27, 1.65, 11.54], [-3.12, 3.85, 11.64], [-5.43, 6.54, 11.7], [-2.62, 6.52, 11.79], [-4.03, 7.45, 12.15], [-1.17, 6.43, 12.74], [-1.17, 1.63, 13.28], [-2.81, 4.09, 13.31], [-1.28, 4.9, 13.56], [-2.59, 2.45, 13.84], [-3.97, 7.74, 13.86], [-1.16, 7.74, 13.86], [-5.4, 2.45, 13.88], [-4.08, 4.9, 14.17], [-0.0, 4.09, 14.41], [-3.97, 1.63, 14.44], [-3.97, 6.43, 14.98], [-1.17, 7.43, 15.56], [-5.4, 6.5, 15.97], [-2.59, 6.54, 15.99], [-0.32, 3.87, 16.1], [-4.08, 1.69, 16.17], [-1.28, 1.16, 16.48], [-0.0, 2.3, 16.75], [-0.0, 5.22, 17.13], [-2.81, 1.35, 17.3], [-2.81, 6.17, 17.68], [-4.08, 5.03, 17.95], [-1.28, 5.56, 18.26], [-3.12, 7.74, 18.33], [-5.4, 2.66, 18.43], [-2.59, 2.63, 18.45], [-3.97, 3.56, 18.87], [-1.17, 2.56, 19.45], [-1.17, 5.5, 19.99], [-2.81, 0.22, 20.02], [-1.28, 1.03, 20.26], [-2.59, 6.32, 20.55], [-3.97, 3.87, 20.57], [-1.16, 3.87, 20.57], [-5.4, 6.32, 20.59], [-4.08, 1.03, 20.87], [-0.0, 0.22, 21.12], [-3.97, 5.5, 21.15], [-3.97, 2.56, 21.69], [-1.17, 3.56, 22.28], [-5.38, 2.65, 22.69], [-2.59, 2.66, 22.72], [-0.29, 7.73, 22.81], [-4.1, 5.56, 22.88], [-1.29, 5.04, 23.21], [-16.82, 6.16, 23.48], [-16.78, 1.33, 23.82], [-2.84, 5.26, 24.01], [-2.81, 2.3, 24.42], [-4.1, 1.17, 24.75], [-1.19, 1.77, 24.91], [-3.15, 3.9, 25.05], [-5.45, 6.5, 25.21], [-2.66, 6.54, 25.17], [-4.04, 7.45, 25.82], [-1.2, 6.45, 26.1], [-1.01, 1.66, 26.61], [-2.78, 4.08, 26.71], [-1.33, 4.98, 26.98], [-2.43, 2.47, 27.12], [-1.17, 0.03, 27.15], [-14.06, 3.97, 7.58], [-16.0, 6.24, 7.0], [-15.32, 1.29, 7.18], [-10.55, 0.01, 7.69], [-15.0, 5.33, 7.88], [-15.09, 2.57, 8.19], [-12.68, 3.57, 8.85], [-16.7, 2.8, 9.09], [-13.83, 2.41, 9.39], [-11.4, 0.0, 9.23], [-15.3, 5.55, 9.56], [-12.57, 5.07, 9.75], [-11.24, 6.18, 10.01], [-11.26, 1.43, 10.28], [-14.04, 5.23, 10.67], [-14.06, 2.24, 11.04], [-15.4, 1.18, 11.25], [-12.49, 1.65, 11.54], [-14.35, 3.85, 11.64], [-16.66, 6.54, 11.7], [-13.85, 6.52, 11.79], [-15.25, 7.45, 12.15], [-12.39, 6.43, 12.74], [-12.39, 1.63, 13.28], [-14.04, 4.09, 13.31], [-12.5, 4.9, 13.56], [-13.82, 2.45, 13.84], [-15.2, 7.74, 13.86], [-12.39, 7.74, 13.86], [-16.62, 2.45, 13.88], [-15.31, 4.9, 14.17], [-11.23, 4.09, 14.41], [-15.2, 1.63, 14.44], [-15.2, 6.43, 14.98], [-12.39, 7.43, 15.56], [-16.62, 6.5, 15.97], [-13.82, 6.54, 15.99], [-11.54, 3.87, 16.1], [-15.31, 1.69, 16.17], [-12.5, 1.16, 16.48], [-11.23, 2.3, 16.75], [-11.23, 5.22, 17.13], [-14.04, 1.35, 17.3], [-14.04, 6.17, 17.68], [-15.31, 5.03, 17.95], [-12.5, 5.56, 18.26], [-14.35, 7.74, 18.33], [-16.62, 2.66, 18.43], [-13.82, 2.63, 18.45], [-15.2, 3.56, 18.87], [-12.39, 2.56, 19.45], [-12.39, 5.5, 19.99], [-14.04, 0.22, 20.02], [-12.5, 1.03, 20.26], [-13.82, 6.32, 20.55], [-15.2, 3.87, 20.57], [-12.39, 3.87, 20.57], [-16.62, 6.32, 20.59], [-15.31, 1.03, 20.87], [-11.23, 0.22, 21.12], [-15.2, 5.5, 21.15], [-15.19, 2.56, 21.68], [-12.39, 3.55, 22.26], [-16.61, 2.62, 22.67], [-13.81, 2.65, 22.72], [-11.6, 7.74, 22.76], [-15.32, 5.49, 22.89], [-12.52, 5.0, 23.19], [-11.26, 6.18, 23.41], [-11.18, 1.33, 23.76], [-14.06, 5.14, 24.03], [-14.0, 2.21, 24.39], [-15.27, 1.09, 24.69], [-12.42, 1.62, 24.9], [-14.27, 3.76, 25.13], [-16.6, 6.52, 25.17], [-13.85, 6.4, 25.17], [-15.16, 7.39, 25.77], [-12.38, 6.25, 26.05], [-12.14, 1.29, 26.55], [-13.64, 3.87, 26.75], [-12.11, 4.68, 26.69], [-13.45, 2.21, 27.26], [-12.54, 7.47, 27.24], [-4.16, 6.71, 39.08], [-2.47, 3.46, 38.78], [-2.48, 0.81, 38.47], [-0.79, 4.72, 37.14], [-4.16, 2.08, 36.93], [-2.48, 6.77, 36.54], [-2.48, 4.24, 35.06], [-4.16, 1.21, 34.63], [-4.16, 6.3, 34.51], [-2.47, 2.43, 33.05], [-2.5, 7.52, 32.88], [-4.17, 4.49, 32.55], [-4.19, 1.91, 31.07], [-2.58, 6.65, 30.6], [-2.54, 4.02, 30.53], [-0.83, 0.07, 29.12], [-4.11, 5.02, 28.52], [-2.6, 2.01, 28.89], [-7.53, 6.71, 39.08], [-5.84, 3.46, 38.78], [-5.84, 0.81, 38.47], [-4.16, 4.72, 37.14], [-7.53, 2.08, 36.93], [-5.84, 6.77, 36.54], [-5.84, 4.24, 35.06], [-7.53, 1.21, 34.63], [-7.53, 6.3, 34.51], [-5.85, 2.45, 33.06], [-5.81, 7.52, 32.89], [-7.53, 4.49, 32.49], [-7.48, 1.95, 31.04], [-5.77, 6.62, 30.65], [-5.78, 3.98, 30.44], [-4.25, 0.0, 28.81], [-7.47, 5.23, 28.86], [-5.67, 2.17, 28.51], [-10.9, 6.71, 39.08], [-9.21, 3.46, 38.78], [-9.21, 0.81, 38.47], [-7.53, 4.72, 37.14], [-10.9, 2.08, 36.93], [-9.21, 6.77, 36.54], [-9.21, 4.24, 35.06], [-10.9, 1.21, 34.63], [-10.9, 6.3, 34.51], [-9.21, 2.43, 33.03], [-9.24, 7.5, 32.83], [-10.9, 4.49, 32.51], [-10.85, 1.92, 31.0], [-9.29, 6.62, 30.52], [-9.22, 3.97, 30.46], [-7.43, 0.08, 29.15], [-10.63, 4.99, 27.97], [-9.13, 2.0, 28.68], [-14.26, 6.71, 39.08], [-12.58, 3.46, 38.78], [-12.58, 0.81, 38.47], [-10.9, 4.72, 37.14], [-14.26, 2.08, 36.93], [-12.58, 6.77, 36.54], [-12.58, 4.24, 35.06], [-14.26, 1.21, 34.63], [-14.27, 6.3, 34.51], [-12.61, 2.41, 32.97], [-12.58, 7.49, 32.76], [-14.27, 4.49, 32.46], [-14.3, 1.97, 30.84], [-12.57, 6.68, 30.38], [-12.55, 4.08, 30.47], [-10.85, 0.08, 28.61], [-14.38, 5.1, 28.6], [-12.45, 2.12, 28.89], [-0.79, 6.71, 39.08], [-15.95, 3.46, 38.78], [-15.95, 0.81, 38.47], [-14.27, 4.72, 37.14], [-0.79, 2.08, 36.93], [-15.95, 6.77, 36.54], [-15.95, 4.24, 35.06], [-0.79, 1.21, 34.63], [-0.79, 6.3, 34.51], [-15.94, 2.45, 33.02], [-15.92, 7.52, 32.84], [-0.78, 4.51, 32.49], [-0.78, 1.94, 31.04], [-15.86, 6.67, 30.54], [-15.99, 3.98, 30.37], [-14.24, 0.17, 28.54], [-0.88, 5.21, 28.8], [-16.15, 2.09, 28.31]], "relaxed_positions_A": [[-8.44, 3.97, 7.58], [-10.38, 6.24, 7.0], [-9.71, 1.29, 7.18], [-4.94, 0.01, 7.69], [-9.39, 5.33, 7.88], [-9.47, 2.57, 8.19], [-7.07, 3.57, 8.85], [-11.09, 2.8, 9.09], [-8.21, 2.41, 9.39], [-5.78, 0.0, 9.23], [-9.68, 5.55, 9.56], [-6.95, 5.07, 9.75], [-5.63, 6.18, 10.01], [-5.65, 1.43, 10.28], [-8.43, 5.23, 10.67], [-8.44, 2.24, 11.04], [-9.78, 1.18, 11.25], [-6.88, 1.65, 11.54], [-8.73, 3.85, 11.64], [-11.05, 6.54, 11.7], [-8.23, 6.52, 11.79], [-9.64, 7.45, 12.15], [-6.78, 6.43, 12.74], [-6.78, 1.63, 13.28], [-8.42, 4.09, 13.31], [-6.89, 4.9, 13.56], [-8.2, 2.45, 13.84], [-9.58, 7.74, 13.86], [-6.78, 7.74, 13.86], [-11.01, 2.45, 13.88], [-9.7, 4.9, 14.17], [-5.61, 4.09, 14.41], [-9.59, 1.63, 14.44], [-9.59, 6.43, 14.98], [-6.78, 7.43, 15.56], [-11.01, 6.5, 15.97], [-8.2, 6.54, 15.99], [-5.93, 3.87, 16.1], [-9.7, 1.69, 16.17], [-6.89, 1.16, 16.48], [-5.61, 2.3, 16.75], [-5.61, 5.22, 17.13], [-8.42, 1.35, 17.3], [-8.42, 6.17, 17.68], [-9.7, 5.03, 17.95], [-6.89, 5.56, 18.26], [-8.74, 7.74, 18.33], [-11.01, 2.66, 18.43], [-8.2, 2.63, 18.45], [-9.59, 3.56, 18.87], [-6.78, 2.56, 19.45], [-6.78, 5.5, 19.99], [-8.42, 0.22, 20.02], [-6.89, 1.03, 20.26], [-8.2, 6.32, 20.55], [-9.58, 3.87, 20.57], [-6.78, 3.87, 20.57], [-11.01, 6.32, 20.59], [-9.7, 1.03, 20.87], [-5.61, 0.22, 21.12], [-9.59, 5.5, 21.15], [-9.57, 2.56, 21.67], [-6.77, 3.58, 22.28], [-11.0, 2.63, 22.64], [-8.19, 2.67, 22.67], [-5.91, 0.02, 22.83], [-9.73, 5.6, 22.84], [-6.91, 5.06, 23.2], [-5.62, 6.2, 23.51], [-5.59, 1.38, 23.88], [-8.46, 5.31, 23.96], [-8.45, 2.34, 24.35], [-9.69, 1.17, 24.58], [-6.89, 1.81, 24.97], [-8.88, 3.93, 24.91], [-11.05, 6.59, 25.08], [-8.29, 6.6, 25.11], [-9.69, 7.52, 25.65], [-6.93, 6.42, 26.15], [-6.96, 1.68, 26.69], [-8.77, 4.09, 26.6], [-7.35, 4.97, 27.04], [-8.51, 2.44, 27.01], [-6.91, 0.01, 27.24], [-2.83, 3.97, 7.58], [-4.77, 6.24, 7.0], [-4.1, 1.29, 7.18], [-16.16, 0.01, 7.69], [-3.77, 5.33, 7.88], [-3.86, 2.57, 8.19], [-1.45, 3.57, 8.85], [-5.48, 2.8, 9.09], [-2.6, 2.41, 9.39], [-0.17, 0.0, 9.23], [-4.07, 5.55, 9.56], [-1.34, 5.07, 9.75], [-0.02, 6.18, 10.01], [-0.03, 1.43, 10.28], [-2.82, 5.23, 10.67], [-2.83, 2.24, 11.04], [-4.17, 1.18, 11.25], [-1.27, 1.65, 11.54], [-3.12, 3.85, 11.64], [-5.43, 6.54, 11.7], [-2.62, 6.52, 11.79], [-4.03, 7.45, 12.15], [-1.17, 6.43, 12.74], [-1.17, 1.63, 13.28], [-2.81, 4.09, 13.31], [-1.28, 4.9, 13.56], [-2.59, 2.45, 13.84], [-3.97, 7.74, 13.86], [-1.16, 7.74, 13.86], [-5.4, 2.45, 13.88], [-4.08, 4.9, 14.17], [-0.0, 4.09, 14.41], [-3.97, 1.63, 14.44], [-3.97, 6.43, 14.98], [-1.17, 7.43, 15.56], [-5.4, 6.5, 15.97], [-2.59, 6.54, 15.99], [-0.32, 3.87, 16.1], [-4.08, 1.69, 16.17], [-1.28, 1.16, 16.48], [-0.0, 2.3, 16.75], [-0.0, 5.22, 17.13], [-2.81, 1.35, 17.3], [-2.81, 6.17, 17.68], [-4.08, 5.03, 17.95], [-1.28, 5.56, 18.26], [-3.12, 7.74, 18.33], [-5.4, 2.66, 18.43], [-2.59, 2.63, 18.45], [-3.97, 3.56, 18.87], [-1.17, 2.56, 19.45], [-1.17, 5.5, 19.99], [-2.81, 0.22, 20.02], [-1.28, 1.03, 20.26], [-2.59, 6.32, 20.55], [-3.97, 3.87, 20.57], [-1.16, 3.87, 20.57], [-5.4, 6.32, 20.59], [-4.08, 1.03, 20.87], [-0.0, 0.22, 21.12], [-3.97, 5.5, 21.15], [-3.97, 2.56, 21.7], [-1.17, 3.56, 22.29], [-5.39, 2.65, 22.7], [-2.6, 2.66, 22.73], [-0.28, 7.72, 22.81], [-4.1, 5.57, 22.89], [-1.29, 5.04, 23.22], [-16.82, 6.16, 23.49], [-16.79, 1.33, 23.82], [-2.83, 5.27, 24.03], [-2.81, 2.3, 24.43], [-4.1, 1.17, 24.76], [-1.2, 1.76, 24.92], [-3.14, 3.9, 25.06], [-5.46, 6.5, 25.23], [-2.65, 6.55, 25.19], [-4.04, 7.46, 25.84], [-1.2, 6.45, 26.12], [-0.99, 1.66, 26.62], [-2.78, 4.07, 26.73], [-1.34, 4.98, 27.02], [-2.41, 2.46, 27.13], [-1.1, 0.03, 27.18], [-14.06, 3.97, 7.58], [-16.0, 6.24, 7.0], [-15.32, 1.29, 7.18], [-10.55, 0.01, 7.69], [-15.0, 5.33, 7.88], [-15.09, 2.57, 8.19], [-12.68, 3.57, 8.85], [-16.7, 2.8, 9.09], [-13.83, 2.41, 9.39], [-11.4, 0.0, 9.23], [-15.3, 5.55, 9.56], [-12.57, 5.07, 9.75], [-11.24, 6.18, 10.01], [-11.26, 1.43, 10.28], [-14.04, 5.23, 10.67], [-14.06, 2.24, 11.04], [-15.4, 1.18, 11.25], [-12.49, 1.65, 11.54], [-14.35, 3.85, 11.64], [-16.66, 6.54, 11.7], [-13.85, 6.52, 11.79], [-15.25, 7.45, 12.15], [-12.39, 6.43, 12.74], [-12.39, 1.63, 13.28], [-14.04, 4.09, 13.31], [-12.5, 4.9, 13.56], [-13.82, 2.45, 13.84], [-15.2, 7.74, 13.86], [-12.39, 7.74, 13.86], [-16.62, 2.45, 13.88], [-15.31, 4.9, 14.17], [-11.23, 4.09, 14.41], [-15.2, 1.63, 14.44], [-15.2, 6.43, 14.98], [-12.39, 7.43, 15.56], [-16.62, 6.5, 15.97], [-13.82, 6.54, 15.99], [-11.54, 3.87, 16.1], [-15.31, 1.69, 16.17], [-12.5, 1.16, 16.48], [-11.23, 2.3, 16.75], [-11.23, 5.22, 17.13], [-14.04, 1.35, 17.3], [-14.04, 6.17, 17.68], [-15.31, 5.03, 17.95], [-12.5, 5.56, 18.26], [-14.35, 7.74, 18.33], [-16.62, 2.66, 18.43], [-13.82, 2.63, 18.45], [-15.2, 3.56, 18.87], [-12.39, 2.56, 19.45], [-12.39, 5.5, 19.99], [-14.04, 0.22, 20.02], [-12.5, 1.03, 20.26], [-13.82, 6.32, 20.55], [-15.2, 3.87, 20.57], [-12.39, 3.87, 20.57], [-16.62, 6.32, 20.59], [-15.31, 1.03, 20.87], [-11.23, 0.22, 21.12], [-15.2, 5.5, 21.15], [-15.2, 2.56, 21.68], [-12.4, 3.55, 22.26], [-16.61, 2.62, 22.68], [-13.82, 2.65, 22.72], [-11.59, 7.74, 22.77], [-15.32, 5.48, 22.9], [-12.52, 5.0, 23.2], [-11.26, 6.18, 23.42], [-11.19, 1.33, 23.75], [-14.06, 5.13, 24.04], [-14.02, 2.21, 24.39], [-15.28, 1.09, 24.7], [-12.44, 1.6, 24.9], [-14.26, 3.75, 25.15], [-16.6, 6.5, 25.18], [-13.84, 6.38, 25.19], [-15.17, 7.38, 25.78], [-12.38, 6.21, 26.06], [-12.16, 1.25, 26.52], [-13.65, 3.86, 26.77], [-12.11, 4.65, 26.72], [-13.44, 2.18, 27.3], [-12.55, 7.45, 27.26], [-4.15, 6.73, 39.14], [-2.46, 3.48, 38.85], [-2.46, 0.82, 38.53], [-0.78, 4.74, 37.2], [-4.15, 2.09, 37.0], [-2.46, 6.79, 36.6], [-2.46, 4.26, 35.13], [-4.15, 1.23, 34.69], [-4.15, 6.31, 34.57], [-2.46, 2.44, 33.1], [-2.48, 7.52, 32.91], [-4.15, 4.48, 32.59], [-4.17, 1.92, 31.08], [-2.58, 6.64, 30.62], [-2.51, 4.01, 30.55], [-0.78, 0.1, 29.16], [-4.09, 4.99, 28.57], [-2.58, 1.98, 28.89], [-7.51, 6.73, 39.14], [-5.83, 3.48, 38.85], [-5.83, 0.82, 38.53], [-4.15, 4.74, 37.2], [-7.52, 2.09, 37.0], [-5.83, 6.79, 36.6], [-5.83, 4.26, 35.13], [-7.51, 1.23, 34.69], [-7.52, 6.31, 34.57], [-5.83, 2.46, 33.11], [-5.81, 7.54, 32.95], [-7.52, 4.51, 32.55], [-7.46, 1.98, 31.09], [-5.74, 6.64, 30.7], [-5.77, 3.99, 30.49], [-4.26, 0.0, 28.83], [-7.46, 5.23, 28.89], [-5.68, 2.17, 28.55], [-10.88, 6.73, 39.14], [-9.2, 3.48, 38.85], [-9.2, 0.82, 38.53], [-7.52, 4.74, 37.2], [-10.88, 2.09, 37.0], [-9.2, 6.79, 36.6], [-9.2, 4.26, 35.13], [-10.88, 1.23, 34.69], [-10.88, 6.31, 34.57], [-9.19, 2.46, 33.07], [-9.23, 7.52, 32.88], [-10.9, 4.5, 32.54], [-10.86, 1.96, 31.04], [-9.27, 6.62, 30.56], [-9.18, 3.97, 30.49], [-7.45, 0.08, 29.2], [-10.63, 4.97, 28.03], [-9.08, 1.99, 28.71], [-14.25, 6.73, 39.14], [-12.57, 3.48, 38.85], [-12.57, 0.82, 38.53], [-10.88, 4.74, 37.2], [-14.25, 2.09, 37.0], [-12.57, 6.79, 36.6], [-12.57, 4.26, 35.13], [-14.25, 1.23, 34.69], [-14.25, 6.31, 34.57], [-12.6, 2.42, 33.02], [-12.57, 7.51, 32.83], [-14.26, 4.49, 32.52], [-14.25, 2.0, 30.85], [-12.61, 6.69, 30.41], [-12.58, 4.09, 30.51], [-10.92, 0.07, 28.65], [-14.36, 5.12, 28.65], [-12.36, 2.18, 28.89], [-0.78, 6.73, 39.14], [-15.93, 3.48, 38.85], [-15.94, 0.82, 38.53], [-14.25, 4.74, 37.2], [-0.78, 2.09, 37.0], [-15.93, 6.79, 36.6], [-15.94, 4.26, 35.13], [-0.78, 1.23, 34.69], [-0.78, 6.31, 34.57], [-15.93, 2.45, 33.07], [-15.9, 7.53, 32.9], [-0.77, 4.51, 32.55], [-0.76, 1.97, 31.07], [-15.88, 6.67, 30.59], [-15.97, 3.99, 30.42], [-14.21, 0.2, 28.53], [-0.87, 5.21, 28.83], [-16.18, 2.13, 28.33]], "largest_force_eV_per_A": 0.074}, "notes_on_the_results": {"warnings": ["Si₃N₄'s bare levels, and so the dipole, are those of its partly filled plane, and may be far from a real surface's. So may the line-up, where the crystals hardly bond.", "TaAs₂ has few states at its Fermi level, which its faces, strain or doping can therefore move, and it's calculated without spin–orbit coupling.", "Alone, the slab of Si₃N₄ has rearranged, moving an atom of N by 1.2 Å. Its bare levels are that slab's, and the work is measured against it."]}, "run_times": ["structure search with the learned potential PET-MAD and D3 (342 atoms): 1,602 s on 16 vCPUs (AMD EPYC).", "r²SCAN+rVV10 potentials and edges of a bulk crystal in our DFT code (28 atoms): 8 s on 16 vCPUs (AMD EPYC).", "HSE06 band edges of a bulk crystal in our DFT code (28 atoms): 12 s on 16 vCPUs (AMD EPYC).", "r²SCAN+rVV10 relaxation of a slab in our DFT code, 5 runs (90 to 342 atoms): 121 to 2,032 s each on 16 vCPUs (AMD EPYC, Intel Xeon).", "r²SCAN+rVV10 single point of a slab in our DFT code, 2 runs (342 atoms): 396 to 586 s each on 60 vCPUs (AMD EPYC, Intel Xeon).", "r²SCAN+rVV10 single point of a slab in our DFT code, 3 runs (90 to 252 atoms): 191 to 272 s each on 16 vCPUs (AMD EPYC, Intel Xeon)."]}